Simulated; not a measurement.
{"series": "Local modes of an interstitial Li paired with another defect, in germanium", "what_changes": "the partner, with the pair's charge", "about": "These values are gathered from the members' own records, and the series may have further members that aren't given here. A pair of members is compared in the methods that have both. The methods disagree on it if two put it in opposite orders, each by more than any stated margin, and it's otherwise too close to tell if one is within that margin. Signs are counted likewise. A percentage is null where the mean size is within the margin. Agreement between methods doesn't show that they're right.", "quantities": [{"quantity": "the harmonic wavenumber of the highest local vibrational mode of the defect's light atoms and their neighbours, in cm⁻¹", "methods_and_checks": ["Plane-wave PAW DFT in VASP, by finite displacements, in cells of 64 to 224 sites. Each method relaxes the defect itself, on one fixed lattice. A mode counts as local only outside the host's phonon bands, so a defect with none may still vibrate faster than one whose mode lies in a gap between them. Another method's value is for the mode that is highest in r²SCAN, though it may not be that method's own highest. It's r²SCAN's value times their ratio, which may be from a smaller cell or fewer k-points. A small v is a vacancy. For modes of heavier atoms, r²SCAN passed a check against 45 measured lines in semiconductors, with none in an oxide. It found no mode for one. Its harmonic values of the rest were 2.0% off on average and 9% at worst, and its changes between defects in one host were 8% off, with the right sign in 269 of the 270 that were over 3%. HSE06 was about 2% off, and PBEsol and RPBE 3 to 4% too low."], "members": [{"member": "Ga_Ge–Li_i(0)", "note": "In r²SCAN it lies 29% above the host's phonon bands. The light atom with the largest share is Li (80%), which is nearest to Ga at 2.49 Å and Ge at 2.56 Å.", "r²SCAN": 384.0, "HSE06": 379.0, "PBEsol": 370.0, "RPBE": 379.0}, {"member": "In_Ge–Li_i(0)", "note": "In r²SCAN it lies 28% above the host's phonon bands. The light atom with the largest share is Li (87%), which is nearest to Ge at 2.57 Å and Ge at 2.57 Å.", "r²SCAN": 380.0, "HSE06": 382.0, "PBEsol": 372.0, "RPBE": 377.0}, {"member": "Sn_Ge–Li_i(+1)", "note": "In r²SCAN it lies 27% above the host's phonon bands. The light atom with the largest share is Li (84%), which is nearest to Ge at 2.53 Å and Ge at 2.53 Å.", "r²SCAN": 378.0, "HSE06": 365.0, "PBEsol": 361.0, "RPBE": 371.0}], "agreement": {"margin": 10.0, "all methods": {"on_each_member's_sign": {"agree": 3, "disagree": 0}, "on_each_pair's_order": {"agree": 0, "disagree": 0, "too_close_to_tell": 3}}, "HSE06 against r²SCAN": {"on_each_member's_sign": {"agree": 3, "disagree": 0}, "on_each_pair's_order": {"agree": 0, "disagree": 0, "too_close_to_tell": 3}, "mean_difference": -5.33, "mean_absolute_difference_as_percent_of_the_mean_size": 1.8, "mean_absolute_difference_in_changes_between_members_as_percent_of_their_mean_size": null}, "PBEsol against r²SCAN": {"on_each_member's_sign": {"agree": 3, "disagree": 0}, "on_each_pair's_order": {"agree": 0, "disagree": 0, "too_close_to_tell": 3}, "mean_difference": -13.0, "mean_absolute_difference_as_percent_of_the_mean_size": 3.4, "mean_absolute_difference_in_changes_between_members_as_percent_of_their_mean_size": null}, "RPBE against r²SCAN": {"on_each_member's_sign": {"agree": 3, "disagree": 0}, "on_each_pair's_order": {"agree": 0, "disagree": 0, "too_close_to_tell": 3}, "mean_difference": -5.0, "mean_absolute_difference_as_percent_of_the_mean_size": 1.3, "mean_absolute_difference_in_changes_between_members_as_percent_of_their_mean_size": null}}}]}